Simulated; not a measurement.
{"series": "Reactions with HBr in the gas: protolysis, by its H–Br, at a precursor's acac", "what_changes": "the precursor, which may be a fragment of one or the product of its earlier exchanges, and may never have been made", "about": "These values are gathered from the members' own records, and the series may have further members that aren't given here. A pair of members is compared in the methods that have both. The methods disagree on it if two put it in opposite orders, each by more than any stated margin, and it's otherwise too close to tell if one is within that margin. Signs are counted likewise. A percentage is null where the mean size is within the margin. Agreement between methods doesn't show that they're right.", "quantities": [{"quantity": "the reaction's enthalpy at 298 K, in kJ/mol", "methods_and_checks": ["Single points in def2-TZVPD in PySCF, on ωB97X-D3(BJ) structures (or in a few cases ωB97X-V's) that the learned potential OrbMol-v2 proposed, with harmonic thermal terms. Each is one reaction of free molecules in the gas, which was listed by rule, and the pair may react faster in another way. Against measurements on small molecules, ωB97M-V missed three of our five marks. Its reaction enthalpies are off by 7 kJ/mol on average (8%) in 27 cases with no transition metal, which passed, and by 20 (24%) in 14 with one, which missed. Its 16 rates of abstraction are off threefold on average, which passed. Its 12 other rates are off twentyfold, and their changes between like cases by 106%, which missed. The worst are its only two of transition metals: Ti(NMe2)4 with NH3 is ten million times too slow, for no known reason, and Fe(CO)4 with H2, which changes spin, 20,000 times too fast. Its 20 activation energies are off by 7 kJ/mol (42%), which missed. In that order CCSD(T), which lacks that Ti case, is off by 6%, 16%, elevenfold, eightfold and 21%. Four more cases have no calculated rate. Nearly all the rates are of silanes and germanes, and none is of Mo, W, Ru, Rh or Ir, nor of an exchange between centres, a silylation, an addition to an oxo or a transfer of O."], "members": [{"member": "Ir(acac)(CO)2 + HBr → IrBr(CO)2 + Hacac (acac is acetylacetonate, C5H7O2)", "ωB97M-V": 72.7, "PW6B95-D3(BJ)": 66.0, "PBE0-D3(BJ)": 60.8, "r²SCAN-D4": 68.8}, {"member": "Rh(C2H4)2(acac) + HBr → Rh(C2H4)2Br + Hacac (acac is acetylacetonate, C5H7O2)", "ωB97M-V": 41.9, "PW6B95-D3(BJ)": 32.8, "PBE0-D3(BJ)": 26.8, "r²SCAN-D4": 42.5}], "agreement": {"margin": 4.0, "all methods": {"on_each_member's_sign": {"agree": 2, "disagree": 0}, "on_each_pair's_order": {"agree": 1, "disagree": 0}}, "PW6B95-D3(BJ) against ωB97M-V": {"on_each_member's_sign": {"agree": 2, "disagree": 0}, "on_each_pair's_order": {"agree": 1, "disagree": 0}, "mean_difference": -7.9, "mean_absolute_difference_as_percent_of_the_mean_size": 13.8, "mean_absolute_difference_in_changes_between_members_as_percent_of_their_mean_size": 7.8}, "PBE0-D3(BJ) against ωB97M-V": {"on_each_member's_sign": {"agree": 2, "disagree": 0}, "on_each_pair's_order": {"agree": 1, "disagree": 0}, "mean_difference": -13.5, "mean_absolute_difference_as_percent_of_the_mean_size": 23.6, "mean_absolute_difference_in_changes_between_members_as_percent_of_their_mean_size": 10.4}, "r²SCAN-D4 against ωB97M-V": {"on_each_member's_sign": {"agree": 2, "disagree": 0}, "on_each_pair's_order": {"agree": 1, "disagree": 0}, "mean_difference": -1.65, "mean_absolute_difference_as_percent_of_the_mean_size": 3.9, "mean_absolute_difference_in_changes_between_members_as_percent_of_their_mean_size": 14.6}}}, {"quantity": "the enthalpy of the fastest path's highest saddle over the free reactants at 298 K, in kJ/mol", "methods_and_checks": ["Single points in def2-TZVPD in PySCF, on ωB97X-D3(BJ) structures (or in a few cases ωB97X-V's) that the learned potential OrbMol-v2 proposed, with harmonic thermal terms. Each is one reaction of free molecules in the gas, which was listed by rule, and the pair may react faster in another way. Against measurements on small molecules, ωB97M-V missed three of our five marks. Its reaction enthalpies are off by 7 kJ/mol on average (8%) in 27 cases with no transition metal, which passed, and by 20 (24%) in 14 with one, which missed. Its 16 rates of abstraction are off threefold on average, which passed. Its 12 other rates are off twentyfold, and their changes between like cases by 106%, which missed. The worst are its only two of transition metals: Ti(NMe2)4 with NH3 is ten million times too slow, for no known reason, and Fe(CO)4 with H2, which changes spin, 20,000 times too fast. Its 20 activation energies are off by 7 kJ/mol (42%), which missed. In that order CCSD(T), which lacks that Ti case, is off by 6%, 16%, elevenfold, eightfold and 21%. Four more cases have no calculated rate. Nearly all the rates are of silanes and germanes, and none is of Mo, W, Ru, Rh or Ir, nor of an exchange between centres, a silylation, an addition to an oxo or a transfer of O."], "members": [{"member": "Ir(acac)(CO)2 + HBr → IrBr(CO)2 + Hacac (acac is acetylacetonate, C5H7O2)", "ωB97M-V": 55.7, "PW6B95-D3(BJ)": 61.3, "PBE0-D3(BJ)": 52.5, "r²SCAN-D4": 52.6}, {"member": "Rh(C2H4)2(acac) + HBr → Rh(C2H4)2Br + Hacac (acac is acetylacetonate, C5H7O2)", "ωB97M-V": 12.3, "PW6B95-D3(BJ)": 15.5, "PBE0-D3(BJ)": 6.4, "r²SCAN-D4": 5.3}], "agreement": {"margin": 4.0, "all methods": {"on_each_member's_sign": {"agree": 2, "disagree": 0}, "on_each_pair's_order": {"agree": 1, "disagree": 0}}, "PW6B95-D3(BJ) against ωB97M-V": {"on_each_member's_sign": {"agree": 2, "disagree": 0}, "on_each_pair's_order": {"agree": 1, "disagree": 0}, "mean_difference": 4.4, "mean_absolute_difference_as_percent_of_the_mean_size": 12.9, "mean_absolute_difference_in_changes_between_members_as_percent_of_their_mean_size": 5.5}, "PBE0-D3(BJ) against ωB97M-V": {"on_each_member's_sign": {"agree": 2, "disagree": 0}, "on_each_pair's_order": {"agree": 1, "disagree": 0}, "mean_difference": -4.55, "mean_absolute_difference_as_percent_of_the_mean_size": 13.4, "mean_absolute_difference_in_changes_between_members_as_percent_of_their_mean_size": 6.2}, "r²SCAN-D4 against ωB97M-V": {"on_each_member's_sign": {"agree": 2, "disagree": 0}, "on_each_pair's_order": {"agree": 1, "disagree": 0}, "mean_difference": -5.05, "mean_absolute_difference_as_percent_of_the_mean_size": 14.9, "mean_absolute_difference_in_changes_between_members_as_percent_of_their_mean_size": 9.0}}}]}